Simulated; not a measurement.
{"formula": "Fr5NaI6", "space_group": "C2/m", "property": "Bader charges", "method": {"name": "r²SCAN+rVV10, with Bader's analysis of the density", "program": "our DFT code", "known_error": "In our tests on over 100 crystals, our DFT code's and VASP's mean charges of an element differed by 0.01 e in the median, and by about 0.3 e at most, in perchlorates, where our DFT code's match a calculation with all the electrons."}, "notes": ["A Bader charge is not an oxidation state: in a salt it's usually smaller, and in an alloy it also counts how the atoms share the space.", "Our own script averages the atoms' charges, and gives any maximum of the density on a bond between two like atoms of a non-metal or metalloid to those atoms.", "The values leave out spin–orbit coupling.", "The remaining notes are on the crystal's structure and ground state.", "Nearly all the compounds of Fr from which the hull is built are copies of like elements' compounds, so a missing competing phase is likelier than usual.", "The gap of a halide in r²SCAN+rVV10 is typically 25 to 35% too narrow, by our tests.", "With spin–orbit coupling a gap in r²SCAN+rVV10 is usually too narrow, so it needn't be nearer the real one than the gap without."], "structure": {"cell": {"a": 9.367, "b": 16.018, "c": 9.244, "beta": 109.62}, "sites": [["Fr", "2a", 0, 0, 0], ["Fr", "4g", 0, 0.3196, 0], ["Fr", "4h", 0, 0.1619, 0.5], ["Na", "2d", 0, 0.5, 0.5], ["I", "4i", 0.2827, 0, 0.7438], ["I", "8j", 0.2207, 0.3512, 0.723]], "relaxed_in": "r²SCAN+rVV10", "starting_structure": "a guess, made by putting other elements into another crystal's structure, with its cell estimated from like compounds, by learned potentials and a fit to DFT's volumes"}, "values": {"mean_charges_e": {"Fr": 0.81, "Na": 0.89, "I": -0.83}, "mean_basin_volumes_Å3": {"Fr": 47.3, "Na": 11.9, "I": 63.1}}, "ground_state": {"method": "r²SCAN+rVV10", "program": "our DFT code", "energy_above_hull_meV_per_atom": 78, "magnetic_order": "none"}, "notes_on_the_results": {"notes": ["The basins leave out 4% of the cell, where the density is under 0.001 electrons per bohr³."]}, "run_times": {"this_property": ["Our DFT code, r²SCAN+rVV10 single point with Bader charges (12 atoms, 4×4×4 k-mesh): 57 s on 16 vCPUs (Intel Xeon)."]}}